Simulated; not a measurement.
{"formula": "Sc6BiP4", "space_group": "Cmcm", "property": "orbital make-up of the electronic states", "method": {"name": "r²SCAN, with Löwdin's projections of the states", "program": "our DFT code", "known_error": "In our tests on 61 crystals, our DFT code and VASP agreed within 0.05 eV on a centre and 1 point on a share nine times in ten, but another choice of orbitals often changes a share by 10 to 60% of itself, and typically moves a centre by 0.1 eV, or by 0.3 for an early metal's d and 0.7 for a metal's p."}, "notes": ["Our DFT code projects the states on free atoms' orbitals, made orthogonal by Löwdin's method, and our own script averages over energy, so counts and shares are approximate.", "A shell's centre is the mean energy of the middle 80% of its filled states, over all its element's atoms, and its marks are the means around their 10% and 90% points. Its count includes its share of the bonds, so a formally empty shell has one too.", "Energies are from the Fermi level, and states are counted down to −17 eV. A shell may have gaps between its marks, so its centre is a mean and needn't be a level. Weight in a distant band can pull a mark far out, and the centre too.", "Densities of states are of both spins, and are converged to about 5%, except beside narrow peaks and in dips. Those at the Fermi level are averaged over about 0.1 eV, so beside a steep edge they take in its tail.", "The rest of the states lies in shells that aren't named, such as most elements' outer s, or in no orbital, as between the atoms. Most metals' empty p shells aren't projected on, so their neighbours' counts and shares take in part of that weight.", "The d shell of Sc is wide enough to take in part of the neighbours' states, so its weight in the filled states and at the Fermi level can be too high.", "These states are calculated without spin–orbit coupling, which would split Bi 6p."], "values": {"filled_shells": {"Sc 3d": {"electrons_per_atom": 1.8, "centre_eV": -2.49, "lower_mark_eV": null, "upper_mark_eV": -0.3}, "Bi 6s": {"electrons_per_atom": 1.7, "centre_eV": -11.26, "lower_mark_eV": -11.8, "upper_mark_eV": -10.0}, "Bi 6p": {"electrons_per_atom": 4.0, "centre_eV": -2.78, "lower_mark_eV": -4.4, "upper_mark_eV": -1.4}, "P 3p": {"electrons_per_atom": 4.1, "centre_eV": -3.23, "lower_mark_eV": -4.6, "upper_mark_eV": -2.0}}, "states_at_the_fermi_level_per_eV_per_atom": 0.35, "mean_states_per_eV_per_atom_in_ranges_from_the_fermi_level": {"−1.5 to 0 eV": 0.24, "−0.3 to 0 eV": 0.35, "0 to 0.3 eV": 0.41, "0 to 1.5 eV": 0.58}, "shares_at_the_fermi_level_percent": {"Sc 3d": 83, "P 3p": 5, "Bi 6p": 2, "the rest": 11}, "states_at_the_fermi_level_per_eV_per_atom_of_its_element": {"Sc 3d": 0.53, "Bi 6s": 0.003, "Bi 6p": 0.07, "P 3p": 0.046}}, "structure": {"cell": {"a": 3.842, "b": 12.404, "c": 19.187}, "sites": [["Sc", "4a", 0, 0, 0], ["Sc", "4c", 0, 0.1547, 0.25], ["Sc", "8f", 0, 0.272, 0.58], ["Sc", "8f", 0, 0.4656, 0.1583], ["Bi", "4c", 0, 0.837, 0.25], ["P", "8f", 0, 0.0954, 0.1229], ["P", "8f", 0, 0.3634, 0.043]], "relaxed_in": "r²SCAN", "starting_structure": "a guess, made by putting other elements into another crystal's structure, and relaxing or resizing it with learned potentials"}, "ground_state": {"method": "r²SCAN", "program": "our DFT code", "energy_above_hull_meV_per_atom": 0, "magnetic_order": "none"}, "notes_on_the_results": {"notes": ["Part of Sc 3d lies far down, among the s bands, which pull its lower mark down to −7.1 eV, so that isn't given as a value.", "Within 1.5 eV of the Fermi level the density of states, per eV and atom and averaged over about 0.1 eV, is highest (0.91) at +1.20 eV. Within 1.5 eV of the Fermi level it is lowest (0.050) at −1.05 eV."]}, "run_times": {"this_property": ["Our DFT code, r²SCAN single point with density of states (22 atoms, 300 k-points, 1,296-point k-mesh for the density of states): 2.2 min on 16 vCPUs (AMD EPYC)."]}}